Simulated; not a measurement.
{"subject": "a clean grain boundary", "material": "Ge (diamond)", "boundary": "Σ13 (510)[001] symmetric tilt boundary", "method": "Plane-wave PAW DFT in our DFT code, at 0 K, without vibrations or spin–orbit coupling. The cell is a periodic bicrystal of 108 atoms, with two equivalent boundaries about 15 Å apart. r²SCAN relaxed its atoms (to 0.01 eV/Å, from a shaken start in place of the program's test for saddles) and its third vector, with the other two held at r²SCAN's bulk lattice. The boundary's energy is the bicrystal's excess over the perfect crystal, on the same k-points in the plane. The work of separation is the energy to part one boundary into two faces in 2 times its repeat, so it has no plastic work and no larger reconstruction. The faces are as the cut leaves them, and may keep part of the boundary. They may also be rough, or rebuild within that repeat as they relax. r²SCAN relaxed the faces on a coarser mesh, and their energy is on one as fine as the bicrystal's. Wherever its k-points in the plane aren't the bicrystal's, the work counts from a further single point of the bicrystal on them. The values in HSE06 and PBEsol are single points on r²SCAN's structures, scaled evenly to each method's own bulk volume. The bicrystal's mesh has 6 k-points (4 in HSE06), a Gaussian smearing of 0.01 eV is extrapolated to none, and the smooth cutoff's middle is 450 eV in r²SCAN, 300 eV in HSE06 and 450 eV in PBEsol. The search for lower electronic states was on for these energies.", "search": "Potentials only proposed the structures. 1,861 trials, many with annealing, varied the grains' slide and the boundary's number of atoms, in repeats of up to 2 coincidence cells. Most ran on Tersoff's and Kumagai's potentials for silicon, scaled to this lattice, and the learned potential PET-MAD ranked the best. The first two searches, which were independent, ended on the same energy. r²SCAN relaxed 4 candidates, and this is the lowest that ended soundly, or the simplest within 0.003 J/m² plus 0.7% of it. The cut is the weakest that the potential found in 726 trials, in the boundary's own repeat and a larger one. It tried flat and wavy cuts, and others from annealing which side each atom goes to, on a fitted count of broken bonds.", "lab_check": "Our energies of semiconductors' boundaries have no lab check, as we found no usable measurement in Si or Ge.", "our_tests": "These are of samples from all our crystals. Of 62 boundaries searched again, about three times as long and from other seeds, 4 fell by 3 to 5% in energy and no other by over 1%. In 30, grains 1.7 times as thick changed the energy by 1.3% on average (at most 6.5%), and the excess volume by 0.03 Å (10% of its mean). Relaxing 13 again, with no symmetry and the program's own tolerances and test for saddles, left 12 within 0.5%, while one grain of the other transformed. On six, VASP's r²SCAN was within 3% of our DFT code's in the work of separation, and in the energy within 4%, or 0.003 J/m² for a twin of 0.02.", "doubts": ["Its work of separation is an upper bound, as a larger repeat or a further search may find a weaker cut.", "Some of these results are doubtful; see the notes after them."], "geometry": {"relation": "The upper grain is the lower one turned by 180° about the boundary's normal.", "disorientation_deg": 22.6, "lower_grain's_directions": {"x": "[001]", "y": "[1-50]"}, "r²SCAN_lattice_constants_A": [5.677, 5.677, 5.677], "in_series": ["symmetric tilt about [001], at 22.6° (the tilt angle, which is 0° on (100))"]}, "boundary_energy_J_m2": {"r²SCAN": 0.614, "HSE06": 0.616, "PBEsol": 0.52}, "work_of_separation_J_m2": {"r²SCAN": 1.64, "HSE06": 1.55, "PBEsol": 1.5}, "agreement": "The methods agree on the sign of the boundary's energy, and span 16% of r²SCAN's value. The methods agree on the sign of the work of separation, and span 9% of r²SCAN's value.", "r²SCAN_plain_faces": {"about": "r²SCAN relaxed the perfect crystal's slab, 14 Å thick or more and in its smallest repeat, at the flat cut on this plane that the potential found weakest. Where the grains' planes differ, it's the mean of their two slabs. They weren't rebuilt, and here lie well above the faces that the boundary's own cut leaves. The work to those faces is the work of that cleaving less the boundary's energy.", "work_of_cleaving_the_perfect_crystal_J_m2": 2.54, "work_of_separation_to_those_faces_J_m2": 1.92}, "r²SCAN_form": {"about": "A bond joins atoms within 3.07 Å. An atom is disturbed if its nearest shells, of twelve or more atoms, lie, as a root mean square, over a tenth of the shortest bond from their places in either grain. A hole's radius is the distance from its middle to the nearest nucleus. Counts are for one boundary.", "excess_volume_A3_per_A2": 0.18, "repeat_in_coincidence_cells": 1, "repeat's_area_A2": 82.2, "the_boundary's_plane_is": "no mirror or glide plane", "disturbed_atoms_per_nm2": 36.5, "net_bonds_missing_per_nm2": 0.0, "bonds_cut_in_separation_per_nm2": 9.7, "shortest_distances_A": {"bicrystal": {"Ge–Ge": 2.4}, "bulk": {"Ge–Ge": 2.46}}, "roomiest_hole's_radius_A": {"bicrystal": 2.89, "bulk": 2.46}}, "r²SCAN_sites": {"about": "The 12 most disturbed of the boundary's unlike sites, and then the bulk's.", "columns": ["element", "height_over_the_boundary_A", "in_each_repeat", "bonds", "shortest_bond_A", "mean_bond_A", "voronoi_volume_A3", "bader_charge_e"], "rows": [["Ge", -0.82, 1, 4, 2.45, 2.51, 23.7, 0.02], ["Ge", 0.81, 1, 4, 2.44, 2.5, 24.2, -0.01], ["Ge", -0.75, 1, 4, 2.4, 2.45, 22.6, -0.02], ["Ge", 1.27, 1, 4, 2.41, 2.48, 22.9, -0.02], ["Ge", 0.39, 1, 4, 2.43, 2.5, 24.2, -0.01], ["Ge", 1.35, 1, 4, 2.46, 2.51, 25.4, 0.02], ["Ge", -1.39, 1, 4, 2.42, 2.48, 23.7, -0.02], ["Ge", -0.46, 1, 4, 2.4, 2.46, 22.2, -0.04], ["Ge", -1.34, 1, 4, 2.43, 2.46, 24.0, -0.01], ["Ge", 2.38, 1, 4, 2.42, 2.44, 22.8, -0.05], ["Ge", -0.39, 1, 4, 2.49, 2.55, 25.9, 0.03], ["Ge", -2.09, 1, 4, 2.4, 2.46, 23.1, -0.02], ["Ge", "bulk", null, 4, 2.46, 2.46, 22.9, 0.0]]}, "band_edges_eV": {"about": "The bicrystal's levels are of its sampled k-points alone, which can miss their extremes by tenths of an eV, and a level within about 0.05 eV of an edge can't be told from it. The grains' edges are the perfect crystal's, aligned by the potentials at the atoms in their middles, and where the grains differ, the edge nearer to midgap is taken, and their offset alone narrows the cell's gap. A level beyond its edge, or a gap wider than the crystal's, comes from that sampling or the thin grains, and means only that no level was found in the gap there.", "r²SCAN": {"gap": 0.46, "the_perfect_crystal's_gap": 0.35, "highest_filled_level_over_the_valence_edge": -0.26, "lowest_empty_level_over_the_conduction_edge": -0.15}, "HSE06": {"gap": 0.78, "the_perfect_crystal's_gap": 0.71, "highest_filled_level_over_the_valence_edge": -0.26, "lowest_empty_level_over_the_conduction_edge": -0.19}}, "r²SCAN_other_forms": [{"repeat_in_coincidence_cells": 2, "boundary_energy_J_m2": 0.64, "excess_volume_A3_per_A2": 0.25}, {"repeat_in_coincidence_cells": 1, "boundary_energy_J_m2": 0.643, "excess_volume_A3_per_A2": 0.31}], "r²SCAN_structure": {"about": "The relaxed bicrystal, in Cartesian Å. One boundary lies at z = 15.20, and the other at about 0.", "cell": [[5.677, 0.0, 0.0], [0.0, 14.473, 0.0], [0.0, 0.0, 30.408]], "atoms": ["Ge 4.78 4.48 0.39", "Ge 3.71 11.40 0.81", "Ge 1.65 1.66 1.05", "Ge 0.01 9.76 1.27", "Ge 3.50 6.37 1.35", "Ge 4.68 13.52 1.54", "Ge 0.37 3.42 2.17", "Ge 1.87 10.89 2.38", "Ge 3.19 0.66 2.68", "Ge 4.68 8.06 2.71", "Ge 1.89 5.23 3.03", "Ge 0.47 12.62 3.33", "Ge 4.58 2.39 3.82", "Ge 3.22 9.62 3.94", "Ge 0.49 6.88 4.29", "Ge 1.85 14.20 4.51", "Ge 3.22 4.14 4.85", "Ge 4.67 11.38 4.90", "Ge 0.37 1.37 5.53", "Ge 1.82 8.52 5.56", "Ge 4.72 5.76 5.97", "Ge 3.26 13.01 6.11", "Ge 0.40 10.27 6.57", "Ge 1.81 3.04 6.58", "Ge 3.32 7.42 7.13", "Ge 4.66 0.22 7.21", "Ge 0.42 4.67 7.73", "Ge 1.79 11.90 7.76", "Ge 4.67 9.17 8.23", "Ge 3.20 1.88 8.28", "Ge 1.91 6.33 8.79", "Ge 0.38 13.58 8.89", "Ge 4.67 3.50 9.40", "Ge 3.22 10.78 9.41", "Ge 0.52 8.07 9.79", "Ge 1.80 0.77 10.01", "Ge 3.32 5.20 10.48", "Ge 4.56 12.49 10.52", "Ge 1.86 9.66 11.12", "Ge 0.32 2.37 11.17", "Ge 4.85 6.93 11.41", "Ge 3.15 14.16 11.76", "Ge 1.82 4.08 12.08", "Ge 0.31 11.34 12.11", "Ge 3.44 8.45 12.66", "Ge 4.58 1.28 13.02", "Ge 0.64 5.93 13.12", "Ge 1.61 12.98 13.33", "Ge 4.74 10.14 13.82", "Ge 3.21 3.18 13.86", "Ge 2.62 6.93 14.39", "Ge 4.45 5.21 14.45", "Ge 2.80 11.40 14.74", "Ge 5.63 14.26 14.81", "Ge 0.90 9.99 15.59", "Ge 1.97 3.07 16.01", "Ge 4.03 12.81 16.25", "Ge 5.66 4.71 16.48", "Ge 2.17 8.10 16.55", "Ge 1.00 0.95 16.75", "Ge 5.31 11.05 17.38", "Ge 3.81 3.59 17.59", "Ge 2.48 13.81 17.89", "Ge 0.99 6.42 17.92", "Ge 3.79 9.25 18.24", "Ge 5.21 1.85 18.54", "Ge 1.09 12.08 19.03", "Ge 2.45 4.85 19.15", "Ge 5.19 7.59 19.49", "Ge 3.83 0.27 19.71", "Ge 2.45 10.33 20.06", "Ge 1.01 3.09 20.10", "Ge 5.31 13.10 20.74", "Ge 3.86 5.95 20.77", "Ge 0.95 8.72 21.17", "Ge 2.42 1.47 21.32", "Ge 5.27 4.20 21.77", "Ge 3.86 11.43 21.79", "Ge 2.35 7.05 22.34", "Ge 1.02 14.26 22.41", "Ge 5.25 9.80 22.94", "Ge 3.88 2.58 22.96", "Ge 1.00 5.30 23.43", "Ge 2.47 12.59 23.49", "Ge 3.76 8.15 24.00", "Ge 5.29 0.89 24.09", "Ge 1.01 10.97 24.60", "Ge 2.46 3.69 24.61", "Ge 5.15 6.40 25.00", "Ge 3.88 13.70 25.22", "Ge 2.36 9.27 25.68", "Ge 1.12 1.98 25.73", "Ge 3.82 4.81 26.32", "Ge 5.35 12.10 26.38", "Ge 0.82 7.54 26.62", "Ge 2.52 0.31 26.97", "Ge 3.85 10.39 27.28", "Ge 5.36 3.13 27.31", "Ge 2.24 6.02 27.86", "Ge 1.09 13.19 28.23", "Ge 5.04 8.55 28.32", "Ge 4.07 1.49 28.54", "Ge 0.94 4.33 29.02", "Ge 2.47 11.30 29.07", "Ge 3.06 7.55 29.59", "Ge 1.22 9.26 29.66", "Ge 2.88 3.07 29.95", "Ge 0.05 0.21 30.02"]}, "notes_on_the_results": {"doubts": ["The grains are distorted even in their middles (an atom's neighbours lie up to 0.13 Å from their places), so the two boundaries interact. ", "Its other forms may differ from it only in their grains' thickness."]}, "run_times": ["search for the boundary's low forms, on Tersoff's potential for silicon (in LAMMPS) and the learned potential PET-MAD: 1,164 s on 16 vCPUs (Intel Xeon).", "search for the boundary's low forms, on Kumagai's potential for silicon (in LAMMPS) and the learned potential PET-MAD: 1,217 s on 16 vCPUs (AMD EPYC).", "r²SCAN relaxation of the bulk, in our DFT code (2 atoms): 6 s on 16 vCPUs (AMD EPYC).", "r²SCAN relaxation of one form of the boundary, with single points of it and of the perfect crystal, in our DFT code, 3 runs (108 to 112 atoms): 186 to 360 s each on 16 vCPUs (AMD EPYC, Intel Xeon).", "r²SCAN relaxation of one form of the boundary, with single points of it and of the perfect crystal, in our DFT code (218 atoms): 268 s on 32 vCPUs (Intel Xeon).", "r²SCAN single points of the bicrystal and the perfect crystal, in our DFT code (108 atoms): 555 s on 16 vCPUs (Intel Xeon).", "search for the weakest cut, on the learned potential PET-MAD, 2 runs (108 to 216 atoms): 121 to 238 s each on 16 vCPUs (AMD EPYC).", "r²SCAN relaxation and single point of the cleaved cell, in our DFT code, 2 runs (108 atoms): 1,221 to 5,313 s each on 16 vCPUs (Intel Xeon).", "search for the weakest cut, by annealing on broken bonds and then on the learned potential PET-MAD, 2 runs (108 to 216 atoms): 155 to 330 s each on 16 vCPUs (Intel Xeon).", "r²SCAN relaxation and single point of the cleaved cell, in our DFT code, 2 runs (52 to 216 atoms): 47 to 54 s each on one H100.", "r²SCAN single point of the bicrystal, on the k-points of its wider cleaved cell, in our DFT code (108 atoms): 16 s on one H100.", "HSE06 relaxation of the bulk, in our DFT code (2 atoms): 26 s on 16 vCPUs (AMD EPYC).", "HSE06 single points of the bicrystal and the perfect crystal, in our DFT code (108 atoms): 54 s on one H100.", "HSE06 single point of the cleaved cell, in our DFT code (216 atoms): 70 s on one H100.", "PBEsol relaxation of the bulk, in our DFT code (2 atoms): 5 s on 16 vCPUs (AMD EPYC).", "PBEsol single points of the bicrystal and the perfect crystal, in our DFT code (108 atoms): 14 s on one H100.", "PBEsol single point of the cleaved cell, in our DFT code (216 atoms): 22 s on one H100.", "PBEsol single point of the bicrystal, on the k-points of its wider cleaved cell, in our DFT code (108 atoms): 24 s on one H100.", "r²SCAN single points of the bicrystal and the perfect crystal, in our DFT code, 2 runs (108 to 218 atoms): 17 to 21 s each on one H100.", "search for the perfect crystal's weakest flat cut, on the learned potential PET-MAD (52 atoms): 28 s on 8 vCPUs (AMD EPYC)."]}